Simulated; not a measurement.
{"series": "Adsorption of HF on hexagonal La₂O₃(0001)", "what_changes": "how the surface is ended", "about": "These values are gathered from the members' own records, and the series may have further members that aren't given here. A pair of members is compared in the methods that have both. The methods disagree on it if two put it in opposite orders, each by more than any stated margin, and it's otherwise too close to tell if one is within that margin. Signs are counted likewise. A percentage is null where the mean size is within the margin. Agreement between methods doesn't show that they're right.", "quantities": [{"quantity": "adsorption energy, in eV", "methods_and_checks": ["Plane-wave PAW DFT, with one adsorbate in a periodic slab's cell. A learned potential proposed the poses, r²SCAN+rVV10 relaxed the best, and the other functionals took its lowest structure, which they relaxed again on metals and left as it was elsewhere, so another form may be lower in them. Each value is for the lowest structure found in which the adsorbate stays whole, counted from the clean slab and the free adsorbate, and is negative for binding. A member that reacted in every start, or in effect in its lowest structure, is missing. Reactions weren't searched for and no barrier was calculated, so a member with no remark on a lower product may be only metastable too. Members can also differ in their cell, as each one's coverage shows, and unlike surfaces in their slab's thickness and in how fully they're ended."], "members": [{"member": "fluorinated hexagonal La₂O₃(0001), with 15.0 F per nm²", "note": "0.8 per nm²; F bonded to the surface's La at 2.60 Å, hydrogen-bonded; counted from a metastable form of the clean slab; its class is unchecked against measurements", "r²SCAN+rVV10": -0.67, "rev-vdW-DF2": -0.55, "RPBE-D3": -0.4, "HSE06-D3": -0.58, "ωB97M-V": -0.59}, {"member": "hydroxylated hexagonal La₂O₃(0001), with 10.0 OH per nm²", "note": "0.8 per nm²; hydrogen-bonded; counted from a metastable form of the clean slab; the search also met a lower product of a reaction, at -1.75 eV in r²SCAN+rVV10; its class is unchecked against measurements", "r²SCAN+rVV10": -1.08, "rev-vdW-DF2": -1.01, "RPBE-D3": -0.99, "HSE06-D3": -1.05, "ωB97M-V": -0.96}], "agreement": {"margin": 0.05, "all methods": {"on_each_member's_sign": {"agree": 2, "disagree": 0}, "on_each_pair's_order": {"agree": 1, "disagree": 0}}, "rev-vdW-DF2 against r²SCAN+rVV10": {"on_each_member's_sign": {"agree": 2, "disagree": 0}, "on_each_pair's_order": {"agree": 1, "disagree": 0}, "mean_difference": 0.095, "mean_absolute_difference_as_percent_of_the_mean_size": 10.9, "mean_absolute_difference_in_changes_between_members_as_percent_of_their_mean_size": 12.2}, "RPBE-D3 against r²SCAN+rVV10": {"on_each_member's_sign": {"agree": 2, "disagree": 0}, "on_each_pair's_order": {"agree": 1, "disagree": 0}, "mean_difference": 0.18, "mean_absolute_difference_as_percent_of_the_mean_size": 20.6, "mean_absolute_difference_in_changes_between_members_as_percent_of_their_mean_size": 43.9}, "HSE06-D3 against r²SCAN+rVV10": {"on_each_member's_sign": {"agree": 2, "disagree": 0}, "on_each_pair's_order": {"agree": 1, "disagree": 0}, "mean_difference": 0.06, "mean_absolute_difference_as_percent_of_the_mean_size": 6.9, "mean_absolute_difference_in_changes_between_members_as_percent_of_their_mean_size": 14.6}, "ωB97M-V against r²SCAN+rVV10": {"on_each_member's_sign": {"agree": 2, "disagree": 0}, "on_each_pair's_order": {"agree": 1, "disagree": 0}, "mean_difference": 0.1, "mean_absolute_difference_as_percent_of_the_mean_size": 11.4, "mean_absolute_difference_in_changes_between_members_as_percent_of_their_mean_size": 9.8}}}]}